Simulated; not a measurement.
{"material": "Pnma Sb₂Se₃(100) on P6₃/m Si₃N₄(10-10)", "family": "junctions of semiconductors and insulators", "design": {"substrate": "Si3N4", "film": "Sb2Se3", "fit": 1}, "method": "One abrupt interface between two stoichiometric slabs in vacuum, at 0 K, with the film strained to the substrate. Indices are on the axes of each space group's standard setting. Each crystal was relaxed beforehand in r²SCAN+rVV10 in VASP. The learned potential PET-MAD ranked its faces and endings, and with D3 chose the arrangement, and but for magnetic metals and some other magnets set the film's thinning and inner displacements and each slab's far face, which DFT holds as they are. r²SCAN+rVV10 in our DFT code (PAW, 480 eV, dipole correction) relaxed up to 6 Å on each side of the interface, and the same atoms of each slab alone, for up to three pairs of endings. The values are those of the pair with the highest work of separation less the cost of its two cuts, which is the potential's less what the bare slabs gain in DFT. Band edges are those of the unstrained bulk crystals in HSE06, plus any spin–orbit shift from r²SCAN in VASP, lined up by the atoms' potentials in each slab's middle, and followed to the interface along any field there.", "check_against_measurements": {"summary": "The valence offsets were compared with published measurements on 103 pairs, whatever face was measured, and the conduction offsets on 40, many of them derived from measured gaps. They were 0.91 and 0.93 eV off (root mean square). Half of the valence offsets were within 0.38 eV, but 19 missed by over 1 eV, and the worst by 3.9 eV. Sorted afterwards, those with a face that is said to be made neutral by a partly filled plane, or with a warning of a field, did no better than predicting no change, and those with a gap of over 6 eV were about 1.2 eV off. The work and the dipole are unchecked. About a fifth of the library was added after this comparison: most of its magnets, ordered alloys and semimetals, every crystal of over 24 atoms, and those with Pr, Nd or a noble gas.", "properties": {"valence offset": {"bar": "missed, with a mean error in a change of 0.92 eV, against a bar of 0.35 and 1.76 for predicting no change", "least_change_taken_as_resolved": "0.95 eV"}, "conduction offset": {"bar": "missed, with a mean error in a change of 0.70 eV, against a bar of 0.35 and 1.42 for predicting no change", "least_change_taken_as_resolved": "0.95 eV"}}}, "warnings": ["Nothing tests how far the two crystals would react in time, or whether this interface could be grown. Other faces, endings or oxygen contents can give very different values."], "caution": "Some of these results are doubtful; see the notes after them.", "substrate": {"formula": "Si3N4", "space_group": "P6_3/m", "lattice_lengths_A": [7.597, 7.597, 2.903], "face": "(10-10)", "cells_in_the_ending": 1, "outer_planes_before_relaxing": "Si, N₃ at 0.6 Å, Si at 1.1 Å, Si at 1.5 Å", "on_the_relaxed_bare_face": "each element's outermost atom lies at a depth of 0.0 Å for N and 0.1 Å for Si", "hse06_gap_eV": 5.79, "r2scan_rvv10_gap_without_spin_orbit_coupling_eV": 4.97, "spin_orbit_coupling_included": false, "bare_ionisation_energy_eV": 7.53, "bare_electron_affinity_eV": 1.74}, "film": {"formula": "Sb2Se3", "space_group": "Pnma", "lattice_lengths_A": [11.993, 3.991, 11.636], "face": "(100)", "cells_in_the_ending": 1, "outer_planes_before_relaxing": "Se, SbSe at 0.9 Å, SbSe at 2.0 Å, SbSe at 3.0 Å", "on_the_relaxed_bare_face": "each element's outermost atom lies at a depth of 0.0 Å for Se and 0.9 Å for Sb", "note": "The lattice lengths are the unstrained crystal's, and the bare levels the strained film's.", "hse06_gap_eV": 1.34, "r2scan_rvv10_gap_without_spin_orbit_coupling_eV": 1.12, "spin_orbit_coupling_included": true, "bare_ionisation_energy_eV": 5.4, "bare_electron_affinity_eV": 4.06}, "fit": "2 cells of Sb₂Se₃(100) on 4 of Si₃N₄(10-10), with [010] along [1-210], in 88.2 Å² and 248 atoms; the film is strained by −0.2% and −4.8% in the plane and +2.8% along its normal", "values": {"valence_offset_eV": 0.88, "conduction_offset_eV": -3.57, "work_of_separation_J_per_m2": 0.74, "shortest_distance_across_A": 2.06, "interface_dipole_eV": -1.25, "alignment": "straddling (type I), with the lower conduction edge in Sb₂Se₃ and the higher valence edge in Sb₂Se₃"}, "standard_errors": {"valence_offset_eV": 0.06, "conduction_offset_eV": 0.06, "interface_dipole_eV": 0.06}, "definitions": {"valence_offset_eV": "The film's valence edge less the substrate's.", "conduction_offset_eV": "The film's conduction edge less the substrate's.", "work_of_separation_J_per_m2": "The energy to part the interface into two relaxed slabs, with the film still strained.", "shortest_distance_across_A": "The shortest distance between an atom of the substrate and one of the film.", "interface_dipole_eV": "How far joining raises the film's levels against the substrate's, from where a common vacuum level puts them.", "standard_errors": "Rough allowances for tied endings, a field in a slab, charge in r²SCAN's bands or a semimetal's gap on the k-mesh. They aren't statistical, and leave out the method's own error."}, "search": ["the learned potential PET-MAD, with D3's dispersion, relaxed 32 placings, and has a work of separation of 0.82 J/m² for this one", "Si₃N₄ ends, before relaxing and in one cell of its face, in Si, N₃ at 0.6 Å, Si at 1.1 Å, Si at 1.5 Å", "Sb₂Se₃ ends, before relaxing and in one cell of its face, in Se, SbSe at 0.9 Å, SbSe at 2.0 Å, SbSe at 3.0 Å"], "other_endings": [], "bonding": "shortest distance across 2.06 Å (Sb–N, the film's atom first); contacts within 1.17 times their covalent radii and 0.7 Å of both atoms' shortest: Sb–N 2.3 per nm² at 2.06–2.21 Å, Se–Si 2.3 per nm² at 2.34–2.41 Å, Sb–Si 1.1 per nm² at 2.81 Å", "structure": {"cell_A": [[0.0, 7.597, 0.0], [-11.611, 0.0, 0.0], [0.0, 0.0, 57.6]], "symbols": "Si N N N Si Si N N Si Si N N N Si Si N N N Si Si N N Si Si N N N Si Si N N N Si Si N N Si Si N N N Si Si N N N Si Si N N Si Si N N N Si Si N N N Si Si N N Si Si N N N Si Si N N N Si Si N N Si Si N N N Si Si N N N Si Si N N Si Si N N N Si Si N N N Si Si N N Si Si N N N Si Si N N N Si Si N N Si Si N N N Si Si N N N Si Si N N Si Si N N N Si Si N N N Si Si N N Si Si N N N Si Si N N N Si Si N N Si Si N N N Si Se Sb Se Se Sb Sb Se Se Sb Se Se Sb Se Se Sb Sb Se Se Sb Se Se Sb Se Se Sb Sb Se Se Sb Se Se Sb Se Se Sb Sb Se Se Sb Se Se Sb Se Se Sb Sb Se Se Sb Se Se Sb Se Se Sb Sb Se Se Sb Se Se Sb Se Se Sb Sb Se Se Sb Se Se Sb Se Se Sb Sb Se Se Sb Se", "substrate_atoms": 168, "positions_from_the_learned_potential_A": [[-7.98, 7.37, 7.14], [-6.53, 3.79, 6.96], [-6.53, 6.57, 7.08], [-7.98, 1.39, 7.26], [-6.53, 2.33, 7.67], [-6.53, 5.01, 8.03], [-7.98, 5.27, 8.99], [-6.53, 2.35, 9.42], [-7.98, 2.41, 10.36], [-7.98, 5.4, 10.72], [-6.53, 6.23, 11.17], [-7.98, 1.01, 11.38], [-7.98, 3.8, 11.39], [-6.53, 0.22, 11.88], [-7.98, 3.58, 13.11], [-6.53, 7.6, 13.59], [-6.53, 2.78, 13.61], [-7.98, 5.17, 13.81], [-6.53, 6.0, 14.26], [-6.53, 1.38, 14.63], [-7.98, 1.41, 15.58], [-6.53, 6.19, 15.98], [-7.98, 6.22, 16.93], [-7.98, 1.59, 17.31], [-6.53, 2.43, 17.75], [-7.98, 4.82, 17.96], [-7.98, 0.0, 17.98], [-6.53, 4.01, 18.45], [-7.98, 7.38, 19.69], [-6.53, 3.79, 20.16], [-6.53, 6.58, 20.16], [-7.99, 1.36, 20.4], [-6.52, 2.2, 20.86], [-6.5, 5.18, 21.18], [-7.99, 5.22, 22.07], [-6.53, 2.35, 22.58], [-7.97, 2.45, 23.5], [-7.95, 5.4, 23.76], [-6.51, 6.26, 24.08], [-8.0, 1.0, 24.49], [-8.01, 3.86, 24.47], [-6.54, 0.14, 24.9], [-5.08, 7.37, 7.14], [-3.63, 3.79, 6.96], [-3.63, 6.57, 7.08], [-5.08, 1.39, 7.26], [-3.63, 2.33, 7.67], [-3.63, 5.01, 8.03], [-5.08, 5.27, 8.99], [-3.63, 2.35, 9.42], [-5.08, 2.41, 10.36], [-5.08, 5.4, 10.72], [-3.63, 6.23, 11.17], [-5.08, 1.01, 11.38], [-5.08, 3.8, 11.39], [-3.63, 0.22, 11.88], [-5.08, 3.58, 13.11], [-3.63, 7.6, 13.59], [-3.63, 2.78, 13.61], [-5.08, 5.17, 13.81], [-3.63, 6.0, 14.26], [-3.63, 1.38, 14.63], [-5.08, 1.41, 15.58], [-3.63, 6.19, 15.98], [-5.08, 6.22, 16.93], [-5.08, 1.59, 17.31], [-3.63, 2.43, 17.75], [-5.08, 4.82, 17.96], [-5.08, 0.0, 17.98], [-3.63, 4.01, 18.45], [-5.08, 7.38, 19.69], [-3.61, 3.79, 20.17], [-3.62, 6.57, 20.16], [-5.08, 1.36, 20.39], [-3.63, 2.2, 20.87], [-3.61, 5.18, 21.2], [-5.06, 5.23, 22.1], [-3.64, 2.34, 22.58], [-5.08, 2.47, 23.59], [-5.06, 5.3, 23.86], [-3.64, 6.21, 24.37], [-5.1, 0.99, 24.58], [-5.11, 3.81, 24.55], [-3.65, 0.18, 25.01], [-2.18, 7.37, 7.14], [-0.72, 3.79, 6.96], [-0.73, 6.57, 7.08], [-2.18, 1.39, 7.26], [-0.73, 2.33, 7.67], [-0.73, 5.01, 8.03], [-2.18, 5.27, 8.99], [-0.73, 2.35, 9.42], [-2.18, 2.41, 10.36], [-2.18, 5.4, 10.72], [-0.73, 6.23, 11.17], [-2.18, 1.01, 11.38], [-2.18, 3.8, 11.39], [-0.73, 0.22, 11.88], [-2.18, 3.58, 13.11], [-0.73, 7.6, 13.59], [-0.73, 2.78, 13.61], [-2.18, 5.17, 13.81], [-0.73, 6.0, 14.26], [-0.73, 1.38, 14.63], [-2.18, 1.41, 15.58], [-0.73, 6.19, 15.98], [-2.18, 6.22, 16.93], [-2.18, 1.59, 17.31], [-0.73, 2.43, 17.75], [-2.18, 4.82, 17.96], [-2.18, 0.0, 17.98], [-0.73, 4.01, 18.45], [-2.18, 7.38, 19.69], [-0.72, 3.8, 20.18], [-0.72, 6.57, 20.18], [-2.17, 1.36, 20.41], [-0.73, 2.2, 20.87], [-0.74, 5.19, 21.22], [-2.18, 5.26, 22.16], [-0.72, 2.35, 22.61], [-2.22, 2.53, 23.57], [-2.23, 5.28, 23.94], [-0.72, 6.19, 24.36], [-2.2, 0.99, 24.48], [-2.17, 3.79, 24.61], [-0.75, 0.23, 24.45], [-10.89, 7.37, 7.14], [-9.43, 3.79, 6.96], [-9.44, 6.57, 7.08], [-10.89, 1.39, 7.26], [-9.43, 2.33, 7.67], [-9.43, 5.01, 8.03], [-10.88, 5.27, 8.99], [-9.43, 2.35, 9.42], [-10.88, 2.41, 10.36], [-10.89, 5.4, 10.72], [-9.44, 6.23, 11.17], [-10.89, 1.01, 11.38], [-10.89, 3.8, 11.39], [-9.43, 0.22, 11.88], [-10.89, 3.58, 13.11], [-9.43, 7.6, 13.59], [-9.43, 2.78, 13.61], [-10.89, 5.17, 13.81], [-9.43, 6.0, 14.26], [-9.43, 1.38, 14.63], [-10.89, 1.41, 15.58], [-9.43, 6.19, 15.98], [-10.89, 6.22, 16.93], [-10.89, 1.59, 17.31], [-9.43, 2.43, 17.75], [-10.89, 4.82, 17.96], [-10.89, 0.0, 17.98], [-9.43, 4.01, 18.45], [-10.89, 7.38, 19.69], [-9.45, 3.78, 20.16], [-9.44, 6.57, 20.17], [-10.89, 1.36, 20.41], [-9.44, 2.19, 20.85], [-9.45, 5.17, 21.18], [-10.89, 5.22, 22.17], [-9.44, 2.38, 22.57], [-10.87, 2.51, 23.55], [-10.88, 5.32, 23.9], [-9.42, 6.2, 24.39], [-10.88, 1.01, 24.53], [-10.79, 3.8, 24.65], [-9.42, 0.21, 25.01], [-1.0, 4.46, 50.64], [-2.72, 6.36, 49.71], [-9.48, 6.36, 49.81], [-4.83, 4.45, 48.53], [-10.79, 4.46, 48.55], [-7.03, 6.36, 47.53], [-1.73, 6.36, 47.33], [-8.57, 4.46, 46.41], [-3.68, 4.46, 46.2], [-5.55, 6.36, 45.33], [-11.35, 4.46, 44.36], [-9.51, 6.37, 43.53], [-2.71, 6.37, 43.37], [-7.54, 4.45, 42.38], [-1.29, 4.47, 42.16], [-5.24, 6.37, 41.37], [-10.58, 6.38, 41.15], [-3.81, 4.47, 40.17], [-8.61, 4.47, 40.0], [-6.78, 6.39, 39.16], [-0.96, 4.48, 38.18], [-2.8, 6.37, 37.37], [-9.6, 6.37, 37.2], [-4.78, 4.48, 36.22], [-11.01, 4.47, 35.99], [-7.09, 6.37, 35.21], [-1.74, 6.36, 34.98], [-8.52, 4.47, 34.0], [-3.71, 4.47, 33.84], [-5.55, 6.36, 33.01], [-11.58, 4.49, 32.06], [-9.78, 6.33, 31.27], [-2.82, 6.46, 30.89], [-7.18, 4.56, 30.16], [-1.46, 4.43, 29.9], [-4.82, 6.56, 28.83], [-10.66, 6.25, 28.79], [-4.02, 4.38, 27.73], [-9.16, 4.09, 26.17], [-6.93, 6.52, 26.91], [-1.0, 0.66, 50.64], [-2.72, 2.56, 49.71], [-9.48, 2.56, 49.81], [-4.83, 0.66, 48.53], [-10.79, 0.66, 48.55], [-7.03, 2.56, 47.53], [-1.73, 2.56, 47.33], [-8.57, 0.66, 46.41], [-3.68, 0.66, 46.2], [-5.55, 2.56, 45.33], [-11.35, 0.66, 44.36], [-9.51, 2.57, 43.53], [-2.71, 2.57, 43.37], [-7.54, 0.66, 42.38], [-1.29, 0.67, 42.16], [-5.24, 2.57, 41.37], [-10.58, 2.58, 41.15], [-3.81, 0.67, 40.17], [-8.61, 0.67, 40.0], [-6.78, 2.59, 39.16], [-0.96, 0.68, 38.18], [-2.8, 2.57, 37.37], [-9.6, 2.57, 37.2], [-4.78, 0.68, 36.22], [-11.01, 0.67, 35.99], [-7.09, 2.57, 35.21], [-1.74, 2.56, 34.98], [-8.52, 0.67, 34.0], [-3.71, 0.68, 33.84], [-5.55, 2.56, 33.01], [-11.28, 0.76, 32.02], [-9.1, 2.7, 30.93], [-2.82, 2.48, 30.99], [-7.67, 0.63, 30.25], [-1.09, 0.73, 29.81], [-5.61, 2.79, 29.14], [-10.57, 2.62, 28.68], [-3.3, 0.46, 27.3], [-8.91, 0.54, 27.71], [-7.09, 2.44, 26.99]], "relaxed_positions_A": [[-7.98, 7.37, 7.14], [-6.53, 3.79, 6.96], [-6.53, 6.57, 7.08], [-7.98, 1.39, 7.26], [-6.53, 2.33, 7.67], [-6.53, 5.01, 8.03], [-7.98, 5.27, 8.99], [-6.53, 2.35, 9.42], [-7.98, 2.41, 10.36], [-7.98, 5.4, 10.72], [-6.53, 6.23, 11.17], [-7.98, 1.01, 11.38], [-7.98, 3.8, 11.39], [-6.53, 0.22, 11.88], [-7.98, 3.58, 13.11], [-6.53, 7.6, 13.59], [-6.53, 2.78, 13.61], [-7.98, 5.17, 13.81], [-6.53, 6.0, 14.26], [-6.53, 1.38, 14.63], [-7.98, 1.41, 15.58], [-6.53, 6.19, 15.98], [-7.98, 6.22, 16.93], [-7.98, 1.59, 17.31], [-6.53, 2.43, 17.75], [-7.98, 4.82, 17.96], [-7.98, 0.0, 17.98], [-6.53, 4.01, 18.45], [-7.98, 7.38, 19.69], [-6.53, 3.79, 20.17], [-6.53, 6.57, 20.16], [-7.99, 1.37, 20.4], [-6.53, 2.2, 20.86], [-6.5, 5.18, 21.18], [-7.99, 5.23, 22.08], [-6.53, 2.35, 22.58], [-7.97, 2.46, 23.5], [-7.94, 5.4, 23.77], [-6.51, 6.27, 24.09], [-8.0, 1.01, 24.51], [-8.03, 3.87, 24.48], [-6.54, 0.15, 24.9], [-5.08, 7.37, 7.14], [-3.63, 3.79, 6.96], [-3.63, 6.57, 7.08], [-5.08, 1.39, 7.26], [-3.63, 2.33, 7.67], [-3.63, 5.01, 8.03], [-5.08, 5.27, 8.99], [-3.63, 2.35, 9.42], [-5.08, 2.41, 10.36], [-5.08, 5.4, 10.72], [-3.63, 6.23, 11.17], [-5.08, 1.01, 11.38], [-5.08, 3.8, 11.39], [-3.63, 0.22, 11.88], [-5.08, 3.58, 13.11], [-3.63, 7.6, 13.59], [-3.63, 2.78, 13.61], [-5.08, 5.17, 13.81], [-3.63, 6.0, 14.26], [-3.63, 1.38, 14.63], [-5.08, 1.41, 15.58], [-3.63, 6.19, 15.98], [-5.08, 6.22, 16.93], [-5.08, 1.59, 17.31], [-3.63, 2.43, 17.75], [-5.08, 4.82, 17.96], [-5.08, 0.0, 17.98], [-3.63, 4.01, 18.45], [-5.08, 7.38, 19.69], [-3.61, 3.79, 20.17], [-3.62, 6.57, 20.16], [-5.08, 1.37, 20.39], [-3.63, 2.2, 20.88], [-3.62, 5.18, 21.2], [-5.06, 5.23, 22.11], [-3.64, 2.36, 22.59], [-5.08, 2.49, 23.6], [-5.07, 5.3, 23.87], [-3.64, 6.21, 24.38], [-5.1, 0.99, 24.6], [-5.14, 3.81, 24.56], [-3.64, 0.18, 25.01], [-2.18, 7.37, 7.14], [-0.72, 3.79, 6.96], [-0.73, 6.57, 7.08], [-2.18, 1.39, 7.26], [-0.73, 2.33, 7.67], [-0.73, 5.01, 8.03], [-2.18, 5.27, 8.99], [-0.73, 2.35, 9.42], [-2.18, 2.41, 10.36], [-2.18, 5.4, 10.72], [-0.73, 6.23, 11.17], [-2.18, 1.01, 11.38], [-2.18, 3.8, 11.39], [-0.73, 0.22, 11.88], [-2.18, 3.58, 13.11], [-0.73, 7.6, 13.59], [-0.73, 2.78, 13.61], [-2.18, 5.17, 13.81], [-0.73, 6.0, 14.26], [-0.73, 1.38, 14.63], [-2.18, 1.41, 15.58], [-0.73, 6.19, 15.98], [-2.18, 6.22, 16.93], [-2.18, 1.59, 17.31], [-0.73, 2.43, 17.75], [-2.18, 4.82, 17.96], [-2.18, 0.0, 17.98], [-0.73, 4.01, 18.45], [-2.18, 7.38, 19.69], [-0.72, 3.79, 20.19], [-0.72, 6.57, 20.18], [-2.17, 1.36, 20.41], [-0.73, 2.2, 20.87], [-0.75, 5.19, 21.22], [-2.18, 5.26, 22.17], [-0.71, 2.33, 22.62], [-2.22, 2.54, 23.58], [-2.22, 5.28, 23.95], [-0.72, 6.21, 24.34], [-2.21, 1.0, 24.49], [-2.11, 3.8, 24.61], [-0.75, 0.26, 24.42], [-10.89, 7.37, 7.14], [-9.43, 3.79, 6.96], [-9.44, 6.57, 7.08], [-10.89, 1.39, 7.26], [-9.43, 2.33, 7.67], [-9.43, 5.01, 8.03], [-10.88, 5.27, 8.99], [-9.43, 2.35, 9.42], [-10.88, 2.41, 10.36], [-10.89, 5.4, 10.72], [-9.44, 6.23, 11.17], [-10.89, 1.01, 11.38], [-10.89, 3.8, 11.39], [-9.43, 0.22, 11.88], [-10.89, 3.58, 13.11], [-9.43, 7.6, 13.59], [-9.43, 2.78, 13.61], [-10.89, 5.17, 13.81], [-9.43, 6.0, 14.26], [-9.43, 1.38, 14.63], [-10.89, 1.41, 15.58], [-9.43, 6.19, 15.98], [-10.89, 6.22, 16.93], [-10.89, 1.59, 17.31], [-9.43, 2.43, 17.75], [-10.89, 4.82, 17.96], [-10.89, 0.0, 17.98], [-9.43, 4.01, 18.45], [-10.89, 7.38, 19.69], [-9.45, 3.78, 20.16], [-9.44, 6.57, 20.17], [-10.89, 1.36, 20.4], [-9.44, 2.19, 20.85], [-9.45, 5.17, 21.18], [-10.89, 5.22, 22.17], [-9.44, 2.38, 22.57], [-10.86, 2.51, 23.56], [-10.89, 5.33, 23.9], [-9.43, 6.2, 24.42], [-10.88, 1.02, 24.56], [-10.77, 3.81, 24.65], [-9.43, 0.22, 25.04], [-1.04, 4.42, 50.67], [-2.76, 6.32, 49.74], [-9.53, 6.32, 49.84], [-4.88, 4.41, 48.55], [-10.83, 4.42, 48.57], [-7.07, 6.31, 47.55], [-1.77, 6.31, 47.35], [-8.62, 4.42, 46.43], [-3.72, 4.42, 46.23], [-5.59, 6.32, 45.36], [-11.39, 4.42, 44.38], [-9.56, 6.32, 43.56], [-2.75, 6.33, 43.4], [-7.59, 4.41, 42.41], [-1.34, 4.43, 42.19], [-5.28, 6.33, 41.39], [-10.63, 6.33, 41.17], [-3.86, 4.43, 40.19], [-8.65, 4.43, 40.03], [-6.82, 6.34, 39.19], [-1.01, 4.44, 38.2], [-2.85, 6.32, 37.39], [-9.65, 6.33, 37.23], [-4.83, 4.44, 36.25], [-11.06, 4.43, 36.01], [-7.14, 6.32, 35.23], [-1.79, 6.31, 35.0], [-8.56, 4.43, 34.03], [-3.75, 4.43, 33.86], [-5.59, 6.32, 33.03], [-11.6, 4.46, 32.02], [-9.81, 6.33, 31.32], [-2.83, 6.44, 30.9], [-7.19, 4.53, 30.17], [-1.5, 4.42, 29.86], [-4.82, 6.58, 28.81], [-10.6, 6.26, 28.81], [-4.02, 4.38, 27.76], [-9.19, 4.13, 26.16], [-6.94, 6.52, 26.93], [-1.04, 0.62, 50.67], [-2.76, 2.52, 49.74], [-9.53, 2.52, 49.84], [-4.88, 0.61, 48.55], [-10.83, 0.62, 48.57], [-7.07, 2.52, 47.55], [-1.77, 2.51, 47.35], [-8.62, 0.62, 46.43], [-3.72, 0.62, 46.23], [-5.59, 2.52, 45.36], [-11.39, 0.62, 44.38], [-9.56, 2.52, 43.56], [-2.75, 2.53, 43.4], [-7.59, 0.61, 42.41], [-1.34, 0.63, 42.19], [-5.28, 2.53, 41.39], [-10.63, 2.54, 41.17], [-3.86, 0.63, 40.19], [-8.65, 0.63, 40.03], [-6.82, 2.54, 39.19], [-1.01, 0.64, 38.2], [-2.85, 2.53, 37.39], [-9.65, 2.53, 37.23], [-4.83, 0.64, 36.25], [-11.06, 0.63, 36.01], [-7.14, 2.53, 35.23], [-1.79, 2.51, 35.0], [-8.56, 0.63, 34.03], [-3.75, 0.63, 33.86], [-5.59, 2.52, 33.03], [-11.34, 0.75, 32.06], [-9.11, 2.72, 30.96], [-2.82, 2.48, 31.0], [-7.69, 0.61, 30.26], [-1.12, 0.72, 29.87], [-5.63, 2.77, 29.12], [-10.53, 2.59, 28.69], [-3.26, 0.45, 27.3], [-8.88, 0.56, 27.77], [-7.1, 2.45, 26.98]], "largest_force_eV_per_A": 0.052}, "notes_on_the_results": {"warnings": ["The slab of Si₃N₄ carries a field, by which its levels are put 0.41 eV higher at the interface than in its middle. The values are less sure for that.", "Alone, the slab of Si₃N₄ has states deep in its gap, as a face that isn't fully reconstructed does. Its bare levels, the dipole and the work may therefore be far from a real surface's, and so may the line-up where the crystals hardly bond.", "The joined cell has rearranged, moving an atom of Sb in Sb₂Se₃ by 1.7 Å, and another search could end elsewhere."]}, "run_times": ["structure search with the learned potential PET-MAD and D3 (248 atoms): 679 s on 16 vCPUs (Intel Xeon).", "r²SCAN+rVV10 potentials and edges of a bulk crystal in our DFT code, 2 runs (14 to 20 atoms): 7 to 27 s each on 16 vCPUs (AMD EPYC).", "HSE06 band edges of a bulk crystal in our DFT code, 2 runs (14 to 20 atoms): 12 to 43 s each on 16 vCPUs (AMD EPYC).", "r²SCAN+rVV10 relaxation of a slab in our DFT code, 3 runs (80 to 248 atoms): 198 to 1,141 s each on 16 vCPUs (AMD EPYC).", "r²SCAN+rVV10 single point of a slab in our DFT code, 3 runs (80 to 248 atoms): 89 to 652 s each on 16 vCPUs (AMD EPYC, Intel Xeon)."]}